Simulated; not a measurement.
{"series": "Adsorption of the compounds SiX4 on amorphous Si₃N₄ with 4.3 NH₂ and 4.3 NH per nm²", "what_changes": "the ligands", "about": "These values are gathered from the members' own records, and the series may have further members that aren't given here. A pair of members is compared in the methods that have both. The methods disagree on it if two put it in opposite orders, each by more than any stated margin, and it's otherwise too close to tell if one is within that margin. Signs are counted likewise. A percentage is null where the mean size is within the margin. Agreement between methods doesn't show that they're right.", "quantities": [{"quantity": "adsorption energy, in eV", "methods_and_checks": ["Plane-wave PAW DFT, with one adsorbate in a periodic slab's cell. A learned potential proposed the poses, r²SCAN+rVV10 relaxed the best, and the other functionals took its lowest structure, which they relaxed again on metals and left as it was elsewhere, so another form may be lower in them. Each value is for the lowest structure found in which the adsorbate stays whole, counted from the clean slab and the free adsorbate, and is negative for binding. A member that reacted in every start, or in effect in its lowest structure, is missing. Reactions weren't searched for and no barrier was calculated, so a member with no remark on a lower product may be only metastable too. Members can also differ in their cell, as each one's coverage shows, and unlike surfaces in their slab's thickness and in how fully they're ended."], "members": [{"member": "SiH4", "note": "0.9 per nm²; no bond to the surface; counted from a metastable form of the clean slab; its class is unchecked against measurements", "r²SCAN+rVV10": -0.37, "rev-vdW-DF2": -0.34, "RPBE-D3": -0.39, "HSE06-D3": -0.48, "ωB97M-V": -0.42}, {"member": "SiF4", "note": "0.9 per nm²; Si bonded to the surface's N at 2.02 Å, hydrogen-bonded, reaching below the outermost atoms; counted from a metastable form of the clean slab; the search also met a lower product of a reaction, at -1.27 eV in r²SCAN+rVV10; its class is unchecked against measurements", "r²SCAN+rVV10": -0.95, "rev-vdW-DF2": -0.81, "RPBE-D3": -0.77, "HSE06-D3": -0.97, "ωB97M-V": -0.93}, {"member": "SiCl4", "note": "0.9 per nm²; Si bonded to the surface's N at 1.70 Å, hydrogen-bonded, with 1 N–H bond of the slab opened; counted from a metastable form of the clean slab; its class is unchecked against measurements", "r²SCAN+rVV10": -1.07, "rev-vdW-DF2": -1.02, "RPBE-D3": -0.95, "HSE06-D3": -1.34, "ωB97M-V": -1.14}, {"member": "SiMe4", "note": "0.9 per nm²; no bond to the surface; counted from a metastable form of the clean slab; its class is unchecked against measurements", "r²SCAN+rVV10": -0.46, "rev-vdW-DF2": -0.41, "RPBE-D3": -0.5, "HSE06-D3": -0.57, "ωB97M-V": -0.52}, {"member": "Si(OEt)4", "note": "0.9 per nm²; hydrogen-bonded; counted from a metastable form of the clean slab; its class is unchecked against measurements", "r²SCAN+rVV10": -0.96, "rev-vdW-DF2": -0.84, "RPBE-D3": -0.96, "HSE06-D3": -1.05, "ωB97M-V": -1.08}], "agreement": {"margin": 0.05, "all methods": {"on_each_member's_sign": {"agree": 5, "disagree": 0}, "on_each_pair's_order": {"agree": 8, "disagree": 0, "too_close_to_tell": 2}}, "rev-vdW-DF2 against r²SCAN+rVV10": {"on_each_member's_sign": {"agree": 5, "disagree": 0}, "on_each_pair's_order": {"agree": 9, "disagree": 0, "too_close_to_tell": 1}, "mean_difference": 0.078, "mean_absolute_difference_as_percent_of_the_mean_size": 10.2, "mean_absolute_difference_in_changes_between_members_as_percent_of_their_mean_size": 15.3}, "RPBE-D3 against r²SCAN+rVV10": {"on_each_member's_sign": {"agree": 5, "disagree": 0}, "on_each_pair's_order": {"agree": 8, "disagree": 0, "too_close_to_tell": 2}, "mean_difference": 0.048, "mean_absolute_difference_as_percent_of_the_mean_size": 9.4, "mean_absolute_difference_in_changes_between_members_as_percent_of_their_mean_size": 30.5}, "HSE06-D3 against r²SCAN+rVV10": {"on_each_member's_sign": {"agree": 5, "disagree": 0}, "on_each_pair's_order": {"agree": 9, "disagree": 0, "too_close_to_tell": 1}, "mean_difference": -0.12, "mean_absolute_difference_as_percent_of_the_mean_size": 15.7, "mean_absolute_difference_in_changes_between_members_as_percent_of_their_mean_size": 27.4}, "ωB97M-V against r²SCAN+rVV10": {"on_each_member's_sign": {"agree": 5, "disagree": 0}, "on_each_pair's_order": {"agree": 9, "disagree": 0, "too_close_to_tell": 1}, "mean_difference": -0.056, "mean_absolute_difference_as_percent_of_the_mean_size": 8.4, "mean_absolute_difference_in_changes_between_members_as_percent_of_their_mean_size": 15.8}}}]}